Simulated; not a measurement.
{"series": "O replaced by 2 X (5.4 per nm²), on bare amorphous Al₂O₃", "what_changes": "the halogen X", "about": "These values are gathered from the members' own records, and the series may have further members that aren't given here. A pair of members is compared in the methods that have both. The methods disagree on it if two put it in opposite orders, each by more than any stated margin, and it's otherwise too close to tell if one is within that margin. Signs are counted likewise. A percentage is null where the mean size is within the margin. Agreement between methods doesn't show that they're right.", "quantities": [{"quantity": "the mean energy of O(surface) + 2 HX(g) → 2 X(surface) + H₂O(g), in eV", "methods_and_checks": ["r²SCAN+rVV10, on the lowest structures that a search on learned potentials and DFT's relaxations found. A mean or a change counts from the starting surface. RPBE, rev-vdW-DF2 and HSE06 are single points on the r²SCAN+rVV10 structures and lattice, and of those only rev-vdW-DF2 has dispersion. The cell keeps the untreated lattice, so a modified layer can be strained. Energies have no zero-point, thermal or spin–orbit terms, and none is a barrier. These values haven't been checked against measurements."], "members": [{"member": "F", "note": "Back bonds broken in the cell, besides those of the atoms that were exchanged: 3. Added atoms that lie beneath a neighbour: 4. Atoms other than H, N, O, S and halogens that lie over 1.2 Å from the starting places that they best match: 5 Al (up to 2.2 Å; 2 lifted by over 1.5 Å, and at most 2.1). New bonds among the surface's own atoms: 4 Al–O. Its own record lists a doubt.", "r²SCAN+rVV10": -2.17, "RPBE": -1.78, "rev-vdW-DF2": -1.96, "HSE06": -1.96}, {"member": "Cl", "note": "Back bonds broken in the cell, besides those of the atoms that were exchanged: 8. Added atoms that lie beneath a neighbour: 1. Atoms other than H, N, O, S and halogens that lie over 1.2 Å from the starting places that they best match: 9 Al (up to 6.3 Å; 2 lifted by over 1.5 Å, and at most 3.8). With so many moved, another matching of the atoms could give far fewer broken and new bonds. New bonds among the surface's own atoms: 12 Al–O.", "r²SCAN+rVV10": -0.88, "RPBE": -0.5, "rev-vdW-DF2": -0.81, "HSE06": -0.67}, {"member": "Br", "note": "Back bonds broken in the cell, besides those of the atoms that were exchanged: 12. Added atoms that lie beneath a neighbour: 2. Atoms other than H, N, O, S and halogens that lie over 1.2 Å from the starting places that they best match: 9 Al (up to 5.0 Å; 3 lifted by over 1.5 Å, and at most 5.0). With so many moved, another matching of the atoms could give far fewer broken and new bonds. New bonds among the surface's own atoms: 16 Al–O. Its own record lists a doubt.", "r²SCAN+rVV10": -0.71, "RPBE": -0.42, "rev-vdW-DF2": -0.65, "HSE06": -0.55}], "agreement": {"margin": 0.03, "all methods": {"on_each_member's_sign": {"agree": 3, "disagree": 0}, "on_each_pair's_order": {"agree": 3, "disagree": 0}}, "RPBE against r²SCAN+rVV10": {"on_each_member's_sign": {"agree": 3, "disagree": 0}, "on_each_pair's_order": {"agree": 3, "disagree": 0}, "mean_difference": 0.353, "mean_absolute_difference_as_percent_of_the_mean_size": 28.2, "mean_absolute_difference_in_changes_between_members_as_percent_of_their_mean_size": 6.8}, "rev-vdW-DF2 against r²SCAN+rVV10": {"on_each_member's_sign": {"agree": 3, "disagree": 0}, "on_each_pair's_order": {"agree": 3, "disagree": 0}, "mean_difference": 0.113, "mean_absolute_difference_as_percent_of_the_mean_size": 9.0, "mean_absolute_difference_in_changes_between_members_as_percent_of_their_mean_size": 10.3}, "HSE06 against r²SCAN+rVV10": {"on_each_member's_sign": {"agree": 3, "disagree": 0}, "on_each_pair's_order": {"agree": 3, "disagree": 0}, "mean_difference": 0.193, "mean_absolute_difference_as_percent_of_the_mean_size": 15.4, "mean_absolute_difference_in_changes_between_members_as_percent_of_their_mean_size": 3.4}}}, {"quantity": "the rise of the vacuum level over the slab's inside, in eV", "methods_and_checks": ["r²SCAN+rVV10, on the lowest structures that a search on learned potentials and DFT's relaxations found. A mean or a change counts from the starting surface. RPBE, rev-vdW-DF2 and HSE06 are single points on the r²SCAN+rVV10 structures and lattice, and of those only rev-vdW-DF2 has dispersion. The cell keeps the untreated lattice, so a modified layer can be strained. Energies have no zero-point, thermal or spin–orbit terms, and none is a barrier. These values haven't been checked against measurements. A rebuilt layer's shift of levels depends on the structure that its search ended in, which all the methods share. In 76 such layers a second search moved it by a mean 22% (0.24 eV) in r²SCAN+rVV10, and by up to 2 eV, with a change of sign. It moved 78 plain overlayers' shifts by a mean 4%, and seven of those by 0.05 to 0.5 eV."], "members": [{"member": "F", "note": "Its own record lists a doubt.", "r²SCAN+rVV10": 1.69, "RPBE": 1.67, "rev-vdW-DF2": 1.63, "HSE06": 1.75}, {"member": "Cl", "r²SCAN+rVV10": 1.57, "RPBE": 1.57, "rev-vdW-DF2": 1.46, "HSE06": 1.6}, {"member": "Br", "note": "Its own record lists a doubt.", "r²SCAN+rVV10": 1.39, "RPBE": 1.36, "rev-vdW-DF2": 1.26, "HSE06": 1.41}], "agreement": {"margin": 0.03, "all methods": {"on_each_member's_sign": {"agree": 3, "disagree": 0}, "on_each_pair's_order": {"agree": 3, "disagree": 0}}, "RPBE against r²SCAN+rVV10": {"on_each_member's_sign": {"agree": 3, "disagree": 0}, "on_each_pair's_order": {"agree": 3, "disagree": 0}, "mean_difference": -0.0167, "mean_absolute_difference_as_percent_of_the_mean_size": 1.1, "mean_absolute_difference_in_changes_between_members_as_percent_of_their_mean_size": 10.0}, "rev-vdW-DF2 against r²SCAN+rVV10": {"on_each_member's_sign": {"agree": 3, "disagree": 0}, "on_each_pair's_order": {"agree": 3, "disagree": 0}, "mean_difference": -0.1, "mean_absolute_difference_as_percent_of_the_mean_size": 6.5, "mean_absolute_difference_in_changes_between_members_as_percent_of_their_mean_size": 23.3}, "HSE06 against r²SCAN+rVV10": {"on_each_member's_sign": {"agree": 3, "disagree": 0}, "on_each_pair's_order": {"agree": 3, "disagree": 0}, "mean_difference": 0.0367, "mean_absolute_difference_as_percent_of_the_mean_size": 2.4, "mean_absolute_difference_in_changes_between_members_as_percent_of_their_mean_size": 13.3}}}, {"quantity": "the energy to take off AlX₃(g), in eV", "methods_and_checks": ["r²SCAN+rVV10. Each value is one local removal from the lowest structure that a search found, with ligands from within 5 Å. What stays behind was only relaxed, so a value is an upper bound, and can jump by several eV between members with the atom that was within reach and how well its hole heals. All the methods share those structures, so their agreement doesn't make such a jump a trend in etching. None has been checked against a measurement. RPBE, rev-vdW-DF2 and HSE06 are single points on the r²SCAN+rVV10 structures and lattice, and of those only rev-vdW-DF2 has dispersion. The cell keeps the untreated lattice, so a modified layer can be strained. Energies have no zero-point, thermal or spin–orbit terms, and none is a barrier."], "members": [{"member": "F", "note": "Bonds cut: 2 Al–O and 2 Al–F. It had 2 of its 3 ligands, and took 1 from other atoms. Its own record lists a doubt.", "r²SCAN+rVV10": 3.31, "RPBE": 1.74, "rev-vdW-DF2": 2.77, "HSE06": 2.62}, {"member": "Cl", "note": "Bonds cut: 3 Al–O and 3 Al–Cl. It had 2 of its 3 ligands, and took 1 from other atoms. With the rest in its lowest known form it would be 1.80 eV in r²SCAN+rVV10.", "r²SCAN+rVV10": 2.77, "RPBE": 0.59, "rev-vdW-DF2": 2.37, "HSE06": 1.84}, {"member": "Br", "note": "Bonds cut: 2 Al–Br. It had 3 of its 3 ligands already. Its own record lists a doubt.", "r²SCAN+rVV10": 1.26, "RPBE": 0.15, "rev-vdW-DF2": 1.11, "HSE06": 0.62}], "agreement": {"margin": 0.03, "all methods": {"on_each_member's_sign": {"agree": 3, "disagree": 0}, "on_each_pair's_order": {"agree": 3, "disagree": 0}}, "RPBE against r²SCAN+rVV10": {"on_each_member's_sign": {"agree": 3, "disagree": 0}, "on_each_pair's_order": {"agree": 3, "disagree": 0}, "mean_difference": -1.62, "mean_absolute_difference_as_percent_of_the_mean_size": 66.2, "mean_absolute_difference_in_changes_between_members_as_percent_of_their_mean_size": 52.2}, "rev-vdW-DF2 against r²SCAN+rVV10": {"on_each_member's_sign": {"agree": 3, "disagree": 0}, "on_each_pair's_order": {"agree": 3, "disagree": 0}, "mean_difference": -0.363, "mean_absolute_difference_as_percent_of_the_mean_size": 14.9, "mean_absolute_difference_in_changes_between_members_as_percent_of_their_mean_size": 19.0}, "HSE06 against r²SCAN+rVV10": {"on_each_member's_sign": {"agree": 3, "disagree": 0}, "on_each_pair's_order": {"agree": 3, "disagree": 0}, "mean_difference": -0.753, "mean_absolute_difference_as_percent_of_the_mean_size": 30.8, "mean_absolute_difference_in_changes_between_members_as_percent_of_their_mean_size": 14.1}}}]}